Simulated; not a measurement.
{"title": "Diffusion of Pt through CoSi₂, as an interstitial", "series": ["Guests in CoSi₂, between the sites", "Pt in silicides, between the sites"], "method": "Plane-wave PAW DFT in our DFT code, in a neutral periodic cell of the ideal crystal, of fixed size, at 0 K, with no zero-point energy or spin–orbit coupling. The learned potential PET-OMat-S 1.0 proposed starting structures, and gives none of the values. r²SCAN relaxed them with quicker settings: a 2×2×2 k-mesh, a smearing of 0.2 eV, coarser grids, larger cores for a host's late metals, and plane waves that fade out around 390 eV. r²SCAN's energies are single points at those structures, on a 5×5×5 mesh (interpolated from a coarser one) with that cutoff at 570 eV and a search for lower electronic and magnetic states, and are extrapolated from a smearing of 0.1 eV to none. PBEsol, RPBE and optB86b-vdW gave single points on the coarse mesh, with spin only where r²SCAN has moments and with those structures stretched to each one's own lattice, and take r²SCAN's correction for the mesh.", "search": "The potential found 25 forms and tried 109 paths between them. r²SCAN then made 31 relaxations, screened the saddles that could matter by single points, and made 7 climbing-image elastic bands, from bent starts. No saddle's vibrations were calculated. The search lets the guest push out a host atom that stays near, but adds no other defect to the ideal crystal. This is diffusion through the perfect lattice, while in a real film grain boundaries are often much faster.", "definitions": "The migration barrier is the highest saddle of the lowest path found on which the guest can travel without end, over the defect's lowest form. The highest saddle over the guest's own element is the solution energy plus the barrier. The guest comes from face-centred cubic Pt. A relaxation volume is by how much the defect would swell a free crystal, and directions are on the conventional cell's three axes.", "known_errors": "Interstitials' barriers in compounds haven't been checked against measurements. In tests, a final mesh 1.6 times as dense moved 9 barriers by 0.01 eV on average (0.4% of their size, and 0.03 eV at most), and 21 vacancies' formation energies by 0.03 eV on average (1.4% of their size, and 0.13 eV at most). Cells of twice the size moved 14 barriers by 0.09 eV on average (3.0% of their size, and 0.39 eV at most), and 12 vacancies' formation energies by 0.07 eV on average (2.3% of their size, and 0.29 eV at most). VASP in our DFT code's place moved 7 barriers by 0.01 eV on average (0.3% of their size, and 0.02 eV at most), and 4 vacancies' formation energies by 0.01 eV on average (0.3% of their size, and 0.02 eV at most). The search can miss a lower path or form. Of 53 routes that a test searched again, twice as hard and with other potentials, 4 ended with a saddle or a resting form over 0.1 eV lower, and 2 with one that much higher, by up to 23% of the barrier. ", "host": {"name": "CoSi₂", "structure": "fluorite", "space_group": "Fm-3m (225)", "r²SCAN lattice constants, Å": [5.316, 5.316, 5.316], "r²SCAN bulk modulus, GPa": 197, "supercell": "192 sites, at least 15.04 Å from their images", "formation energy, eV per atom": {"r²SCAN": -0.41, "PBEsol": -0.58, "RPBE": -0.41, "optB86b-vdW": -0.45}, "r²SCAN mean Bader charges, e": {"Co": -1.16, "Si": 0.58}, "r²SCAN chemical potentials, in eV from the pure elements'": {"Co-rich": {"Co": 0.0, "Si": -0.62}, "Si-rich": {"Co": -1.23, "Si": 0.0}}}, "values": {"migration barrier, eV": {"r²SCAN": 3.17, "PBEsol": 3.13, "RPBE": 2.74, "optB86b-vdW": 2.84}, "solution energy, eV": {"r²SCAN": -0.58, "PBEsol": -0.57, "RPBE": -0.46, "optB86b-vdW": -0.33}, "highest saddle over the guest's own element, eV": {"r²SCAN": 2.59, "PBEsol": 2.56, "RPBE": 2.28, "optB86b-vdW": 2.5}, "directions": "That barrier is for travel in all three dimensions.", "agreement": "r²SCAN, PBEsol, RPBE and optB86b-vdW put the migration barrier from 2.74 to 3.17 eV, a spread of 14% of r²SCAN's value."}, "rates": {"about": "Each is log₁₀ of a rate in s⁻¹, as ν exp(−E/kT) with that functional's energy. ν is 2.8 THz, the frequency in a sine-shaped well of the limiting hop's r²SCAN height, length and mass. That leaves out the entropy and the number of equivalent hops, which can add two or more decades, and an error of 0.1 eV is 0.75 decades at 400 °C.", "one interstitial's passages over the highest saddle": {"100 °C": {"r²SCAN": -30.4, "PBEsol": -29.8, "RPBE": -24.6, "optB86b-vdW": -25.9}, "400 °C": {"r²SCAN": -11.3, "PBEsol": -11.0, "RPBE": -8.1, "optB86b-vdW": -8.8}, "800 °C": {"r²SCAN": -2.4, "PBEsol": -2.3, "RPBE": -0.4, "optB86b-vdW": -0.9}}}, "the lowest form, in r²SCAN": {"form": "The guest is on a site of Co, 0.04 Å from its centre. An atom of Co (2.6 Å from the guest) lies off the sites, 2.41 Å from an atom of Si.", "guest's nearest atoms' distances, Å": {"Si": [2.47, 2.47, 2.47, 2.47, 2.47, 2.47, 2.47, 2.48], "Co": [2.64]}, "guest's Bader charge, e": -2.32, "guest's Bader volume, Å³": 22.5, "guest's moment, μB": 0.0, "relaxation volume, Å³": 11.8, "atoms around the guest (x y z from it, Å)": "Si -1.33 1.47 -1.47; Si -1.33 -1.47 1.47; Si -1.33 1.47 1.47; Si -1.33 -1.47 -1.47; Si 1.46 1.41 -1.41; Si 1.46 -1.41 1.41; Si 1.46 -1.41 -1.41; Si 1.46 1.42 1.42; Co -2.64 0.00 0.00"}, "the highest saddle, in r²SCAN": {"on a hop in which": "an atom of Co moves 2.75 Å and the guest moves 2.69 Å", "guest's nearest atoms' distances, Å": {"Si": [2.3, 2.3, 2.31, 2.31, 2.98, 2.98, 2.99, 2.99], "Co": [2.67, 2.72, 2.72, 2.72, 2.73]}, "guest's Bader charge, e": -1.79, "guest's Bader volume, Å³": 20.0, "guest's moment, μB": 0.0, "relaxation volume, Å³": 21.6, "atoms around the guest (x y z from it, Å)": "Si -1.61 -1.60 -0.39; Si -1.61 1.60 -0.39; Si 1.60 -1.59 -0.48; Si 1.60 1.59 -0.48; Co 0.24 0.02 -2.66; Co 2.58 0.00 0.85; Co 0.01 2.58 0.87; Co 0.01 -2.58 0.87; Co -2.58 0.00 0.90; Si 1.35 -1.33 2.30; Si 1.35 1.33 2.30; Si -1.32 1.34 2.32; Si -1.33 -1.34 2.32"}, "path": {"about": "Energies here are r²SCAN's with the quicker settings, over form A, which is the lowest with the final ones. These hops can be repeated without end, and each round advances the guest by 3.07 Å along [1 -1 -1] on average.", "forms": {"A": {"energy, eV": 0.0, "form": "The guest is on a site of Co, 0.04 Å from its centre. An atom of Co (2.6 Å from the guest) lies off the sites, 2.41 Å from an atom of Si."}, "B": {"energy, eV": 1.21, "form": "The guest lies off the sites, 2.3 Å from the nearest."}, "C": {"energy, eV": 1.71, "form": "The guest is on a site of Co, 0.04 Å from its centre. Empty or shared site: Co (3.7 Å from the guest). An atom of Co (2.7 Å from the guest) lies off the sites, 2.36 Å from an atom of Si. An atom of Co (2.7 Å from the guest) lies off the sites, 2.36 Å from an atom of Si."}}, "hops": [{"from": "A", "to": "B", "in which": "an atom of Co moves 2.75 Å and the guest moves 2.69 Å", "top, eV": 3.1}, {"from": "B", "to": "A", "in which": "an atom of Co moves 2.75 Å and the guest moves 2.69 Å", "top, eV": 3.1}, {"from": "A", "to": "C", "in which": "an atom of Co moves 2.64 Å", "top, eV": 2.95}, {"from": "C", "to": "A", "in which": "an atom of Co moves 2.64 Å", "top, eV": 2.95}]}, "run_times": ["r²SCAN relaxation of the perfect supercell, in our DFT code (192 atoms): 121 s on 16 vCPUs (AMD EPYC).", "r²SCAN single points at the full cutoff, on the fine mesh with a search for lower electronic states, and on the coarse mesh, in our DFT code, 4 runs (192 to 193 atoms): 1,578 to 3,344 s each on 32 vCPUs (AMD EPYC, Intel Xeon).", "single points in PBEsol, RPBE, optB86b-vdW, in our DFT code (192 atoms): 746 s on 8 vCPUs (AMD EPYC).", "relaxations of a reference crystal or molecule in each functional, in our DFT code, 8 runs (1 to 8 atoms): 11 to 39 s each on 8 vCPUs (AMD EPYC).", "a search for forms and paths with the learned potential PET-OMat-S 1.0, which only proposes structures, 2 runs (193 atoms): 7,677 to 8,565 s each on 8 vCPUs (AMD EPYC).", "a stretch of the search for the lowest path, which is many r²SCAN relaxations and elastic bands, in our DFT code, 4 runs (193 atoms): 8 to 3,728 s each on 16 vCPUs (AMD EPYC).", "single points in PBEsol, RPBE, optB86b-vdW, in our DFT code (193 atoms): 9,972 s on 16 vCPUs (Intel Xeon)."]}